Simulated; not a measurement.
{"formula": "CaPt5P", "space_group": "P4/mmm", "property": "orbital make-up of the electronic states", "method": {"name": "r²SCAN, with Löwdin's projections of the states", "program": "our DFT code", "known_error": "In our tests on 61 crystals, our DFT code and VASP agreed within 0.05 eV on a centre and 1 point on a share nine times in ten, but another choice of orbitals often changes a share by 10 to 60% of itself, and typically moves a centre by 0.1 eV, or by 0.3 for an early metal's d and 0.7 for a metal's p."}, "notes": ["Our DFT code projects the states on free atoms' orbitals, made orthogonal by Löwdin's method, and our own script averages over energy, so counts and shares are approximate.", "A shell's centre is the mean energy of the middle 80% of its filled states, over all its element's atoms, and its marks are the means around their 10% and 90% points. Its count includes its share of the bonds, so a formally empty shell has one too.", "Energies are from the Fermi level, and states are counted down to −12 eV, or −17 for P 3p. A shell may have gaps between its marks, so its centre is a mean and needn't be a level. Weight in a distant band can pull a mark far out, and the centre too.", "Densities of states are of both spins, and are converged to about 5%, except beside narrow peaks and in dips. Those at the Fermi level are averaged over about 0.1 eV, so beside a steep edge they take in its tail.", "The rest of the states lies in shells that aren't named, such as most elements' outer s, or in no orbital, as between the atoms. Most metals' empty p shells aren't projected on, so their neighbours' counts and shares take in part of that weight.", "The empty d shell of Ca is projected on for the shares, and not for the counts.", "The d shell of Ca is wide enough to take in part of the neighbours' states, so its weight at the Fermi level can be too high.", "These states are calculated without spin–orbit coupling, which would split Pt 5d."], "values": {"filled_shells": {"Pt 5d": {"electrons_per_atom": 9.0, "centre_eV": -3.15, "lower_mark_eV": -5.5, "upper_mark_eV": -1.1}, "P 3p": {"electrons_per_atom": 3.4, "centre_eV": -6.15, "lower_mark_eV": -7.9, "upper_mark_eV": -1.6}}, "states_at_the_fermi_level_per_eV_per_atom": 0.33, "mean_states_per_eV_per_atom_in_ranges_from_the_fermi_level": {"−1.5 to 0 eV": 0.8, "−0.3 to 0 eV": 0.48, "0 to 0.3 eV": 0.24, "0 to 1.5 eV": 0.25}, "shares_at_the_fermi_level_percent": {"Pt 5d": 70, "P 3p": 6, "Ca 3d": 3, "the rest": 21}, "states_at_the_fermi_level_per_eV_per_atom_of_its_element": {"Ca 3d": 0.077, "Pt 5d": 0.33, "P 3p": 0.15}}, "structure": {"cell": {"a": 3.969, "c": 7.157}, "sites": [["Ca", "1a", 0, 0, 0], ["Pt", "1c", 0.5, 0.5, 0], ["Pt", "4i", 0, 0.5, 0.3008], ["P", "1d", 0.5, 0.5, 0.5]], "relaxed_in": "r²SCAN", "starting_structure": "a guess, made by putting other elements into another crystal's structure, and relaxing or resizing it with learned potentials"}, "ground_state": {"method": "r²SCAN", "program": "our DFT code", "energy_above_hull_meV_per_atom": 85, "magnetic_order": "none"}, "notes_on_the_results": {"notes": ["Within 1.5 eV of the Fermi level the density of states, per eV and atom and averaged over about 0.1 eV, is highest (1.76) at the lower end of that range. Within 1.5 eV of the Fermi level it is lowest (0.16) at +0.45 eV."]}, "run_times": {"this_property": ["Our DFT code, r²SCAN single point with density of states, 2 runs (7 atoms, 405 k-points, 2,601-point k-mesh for the density of states): 29 to 31 s each on 4 vCPUs (AMD EPYC).", "Of these, the runs added for the analysis of the shells (methods run: r²SCAN) used 1.9 vCPU-minutes.", "Of these, the runs added for the analysis of the Fermi level (methods run: r²SCAN) used 2.1 vCPU-minutes.", "A calculation may also rest on runs that weren't added for it."]}}